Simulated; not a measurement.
{"material": "Pbca ZnAs(010) on R-3m Ba₃V₂O₈(01-12)", "family": "junctions of semiconductors and insulators", "design": {"substrate": "Ba3V2O8", "film": "ZnAs", "fit": 1}, "method": "One abrupt interface between two stoichiometric slabs in vacuum, at 0 K, with the film strained to the substrate. Indices are on the axes of each space group's standard setting. Each crystal was relaxed beforehand in r²SCAN+rVV10 in VASP. The learned potential PET-MAD ranked its faces and endings, and with D3 chose the arrangement, and but for magnetic metals and some other magnets set the film's thinning and inner displacements and each slab's far face, which DFT holds as they are. r²SCAN+rVV10 in our DFT code (PAW, 480 eV, dipole correction) relaxed up to 6 Å on each side of the interface, and the same atoms of each slab alone, for up to three pairs of endings. The values are those of the pair with the highest work of separation less the cost of its two cuts, which is the potential's less what the bare slabs gain in DFT. Band edges are those of the unstrained bulk crystals in HSE06, plus any spin–orbit shift, lined up by the atoms' potentials in each slab's middle, and followed to the interface along any field there. The spin–orbit shifts of Ba₃V₂O₈ and ZnAs are from r²SCAN in VASP.", "check_against_measurements": {"summary": "The valence offsets were compared with published measurements on 103 pairs, whatever face was measured, and the conduction offsets on 40, many of them derived from measured gaps. They were 0.91 and 0.93 eV off (root mean square). Half of the valence offsets were within 0.38 eV, but 19 missed by over 1 eV, and the worst by 3.9 eV. Sorted afterwards, those with a face that is said to be made neutral by a partly filled plane, or with a warning of a field, did no better than predicting no change, and those with a gap of over 6 eV were about 1.2 eV off. The work and the dipole are unchecked. About a fifth of the library was added after this comparison: most of its magnets, ordered alloys and semimetals, every crystal of over 24 atoms, and those with Pr, Nd or a noble gas.", "properties": {"valence offset": {"bar": "missed, with a mean error in a change of 0.92 eV, against a bar of 0.35 and 1.76 for predicting no change", "least_change_taken_as_resolved": "0.95 eV"}, "conduction offset": {"bar": "missed, with a mean error in a change of 0.70 eV, against a bar of 0.35 and 1.42 for predicting no change", "least_change_taken_as_resolved": "0.95 eV"}}}, "known_limit": "Our DFT code often warns that a k-mesh, which is shifted off Γ, lacks the crystal's symmetry. For 107 bulk crystals with that warning, the HSE06 gaps were within 0.1 eV of VASP's. Its effect on the slabs is untested.", "warnings": ["Nothing tests how far the two crystals would react in time, or whether this interface could be grown. Other faces, endings or oxygen contents can give very different values."], "caution": "Some of these results are doubtful; see the notes after them.", "substrate": {"formula": "Ba3V2O8", "space_group": "R-3m", "lattice_lengths_A": [5.751, 5.751, 21.286], "face": "(01-12)", "cells_in_the_ending": 1, "outer_planes_before_relaxing": "BaO, O at 0.5 Å, V at 1.2 Å, BaO₄ at 2.1 Å", "on_the_relaxed_bare_face": "each element's outermost atom lies at a depth of 0.0 Å for O, 0.5 Å for Ba and 1.3 Å for V", "hse06_gap_eV": 5.34, "r2scan_rvv10_gap_without_spin_orbit_coupling_eV": 4.16, "spin_orbit_coupling_included": true, "bare_ionisation_energy_eV": 6.83, "bare_electron_affinity_eV": 1.49}, "film": {"formula": "ZnAs", "space_group": "Pbca", "lattice_lengths_A": [5.661, 7.215, 7.531], "face": "(010)", "cells_in_the_ending": 1, "outer_planes_before_relaxing": "Zn₂, As₂ at 0.3 Å, As₂ at 1.4 Å, Zn₂ at 1.7 Å", "on_the_relaxed_bare_face": "each element's outermost atom lies at a depth of 0.0 Å for As and 0.7 Å for Zn", "note": "The lattice lengths are the unstrained crystal's, and the bare levels the strained film's.", "hse06_gap_eV": 0.91, "r2scan_rvv10_gap_without_spin_orbit_coupling_eV": 0.78, "spin_orbit_coupling_included": true, "bare_ionisation_energy_eV": 4.9, "bare_electron_affinity_eV": 3.99}, "fit": "1 cell of ZnAs(010) on 1 of Ba₃V₂O₈(01-12), with [100] along [2-1-10], in 45.0 Å² and 108 atoms; the film is strained by +4.0% and +1.6% in the plane and −1.5% along its normal", "values": {"valence_offset_eV": 2.78, "conduction_offset_eV": -1.65, "work_of_separation_J_per_m2": 0.76, "shortest_distance_across_A": 1.93, "interface_dipole_eV": 0.85, "alignment": "straddling (type I), with the lower conduction edge in ZnAs and the higher valence edge in ZnAs"}, "standard_errors": {}, "definitions": {"valence_offset_eV": "The film's valence edge less the substrate's.", "conduction_offset_eV": "The film's conduction edge less the substrate's.", "work_of_separation_J_per_m2": "The energy to part the interface into two relaxed slabs, with the film still strained.", "shortest_distance_across_A": "The shortest distance between an atom of the substrate and one of the film.", "interface_dipole_eV": "How far joining raises the film's levels against the substrate's, from where a common vacuum level puts them."}, "search": ["the learned potential PET-MAD, with D3's dispersion, relaxed 32 placings, and has a work of separation of 0.75 J/m² for this one", "Ba₃V₂O₈ ends, before relaxing and in one cell of its face, in BaO, O at 0.5 Å, V at 1.2 Å, BaO₄ at 2.1 Å", "ZnAs ends, before relaxing and in one cell of its face, in Zn₂, As₂ at 0.3 Å, As₂ at 1.4 Å, Zn₂ at 1.7 Å"], "other_endings": [], "bonding": "shortest distance across 1.93 Å (Zn–O, the film's atom first); contacts within 1.17 times their covalent radii and 0.7 Å of both atoms' shortest: Zn–O 2.2 per nm² at 1.93 Å, Zn–Ba 2.2 per nm² at 3.46 Å, As–Ba 2.2 per nm² at 3.62 Å", "structure": {"cell_A": [[5.751, 0.0, 0.0], [0.0, 7.834, 0.0], [0.0, 0.0, 56.0]], "symbols": "O Ba O V O O Ba O O V O Ba O O Ba O V O O Ba O O V O Ba O O Ba O V O O Ba O O V O Ba O O Ba O V O O Ba O O V O Ba O Zn Zn As As As As Zn Zn Zn Zn As As As As Zn Zn Zn Zn As As As As Zn Zn Zn Zn As As As As Zn Zn Zn Zn As As As As Zn Zn Zn Zn As As As As Zn Zn Zn Zn As As As As Zn Zn", "substrate_atoms": 52, "positions_from_the_learned_potential_A": [[5.74, 6.18, 6.81], [2.87, 5.49, 7.38], [5.72, 1.03, 7.62], [5.74, 7.28, 8.11], [1.46, 3.85, 8.91], [4.29, 3.85, 8.92], [2.88, 1.53, 9.14], [4.3, 7.01, 9.07], [1.45, 7.02, 9.05], [0.0, 3.64, 9.79], [0.0, 2.11, 10.55], [2.88, 5.39, 10.9], [5.75, 4.82, 11.04], [2.87, 0.28, 11.47], [0.0, 7.56, 11.63], [2.88, 3.01, 11.97], [2.88, 1.48, 12.69], [4.27, 5.93, 13.39], [1.48, 5.93, 13.39], [0.0, 3.61, 13.53], [1.48, 1.3, 13.67], [4.27, 1.3, 13.67], [2.88, 5.74, 14.37], [2.88, 4.2, 15.09], [5.75, 7.49, 15.38], [2.88, 6.95, 15.58], [0.0, 2.38, 15.99], [2.88, 1.84, 16.19], [0.0, 5.14, 16.48], [0.0, 3.59, 17.2], [1.4, 0.2, 17.9], [4.35, 0.2, 17.9], [2.88, 5.72, 18.04], [4.35, 3.41, 18.18], [1.4, 3.41, 18.18], [0.0, 0.02, 18.88], [5.75, 6.31, 19.57], [2.88, 1.77, 19.89], [5.75, 1.21, 20.12], [2.85, 4.52, 20.53], [0.01, 3.96, 20.67], [2.87, 7.23, 21.0], [2.87, 5.71, 21.76], [4.3, 2.37, 22.44], [1.45, 2.33, 22.52], [5.74, 7.83, 22.52], [1.42, 5.51, 22.66], [4.34, 5.5, 22.64], [2.91, 2.04, 23.39], [2.97, 0.46, 23.83], [5.72, 3.98, 24.25], [2.96, 3.13, 24.77], [0.01, 6.37, 48.41], [2.88, 0.67, 48.43], [1.79, 4.78, 49.18], [4.66, 2.26, 49.19], [3.33, 6.18, 47.88], [0.46, 0.87, 47.87], [5.68, 3.91, 47.62], [2.78, 3.11, 47.62], [2.4, 6.53, 45.62], [5.28, 0.52, 45.62], [0.53, 4.69, 45.36], [3.4, 2.36, 45.36], [4.69, 6.26, 44.33], [1.82, 0.79, 44.33], [2.82, 4.43, 44.08], [5.7, 2.62, 44.07], [5.7, 6.54, 42.1], [2.82, 0.51, 42.09], [1.81, 4.71, 41.83], [4.69, 2.34, 41.83], [3.38, 6.25, 40.78], [0.5, 0.79, 40.78], [5.25, 4.43, 40.52], [2.37, 2.62, 40.52], [2.37, 6.54, 38.54], [5.25, 0.51, 38.54], [0.5, 4.71, 38.28], [3.38, 2.34, 38.28], [4.69, 6.26, 37.23], [1.82, 0.79, 37.23], [2.82, 4.43, 36.97], [5.7, 2.62, 36.97], [5.7, 6.54, 34.99], [2.82, 0.51, 34.99], [1.81, 4.71, 34.73], [4.69, 2.34, 34.73], [3.38, 6.25, 33.68], [0.5, 0.79, 33.67], [5.25, 4.43, 33.41], [2.37, 2.62, 33.42], [2.37, 6.54, 31.44], [5.25, 0.51, 31.43], [0.5, 4.71, 31.17], [3.38, 2.34, 31.18], [4.65, 6.24, 30.11], [1.8, 0.77, 30.14], [2.78, 4.41, 29.87], [5.7, 2.6, 29.92], [5.05, 7.34, 27.84], [2.47, 0.36, 27.81], [1.82, 4.75, 27.66], [4.71, 2.31, 27.69], [3.28, 6.25, 26.38], [0.55, 1.01, 26.31], [5.09, 4.84, 27.59], [2.5, 2.69, 26.58]], "relaxed_positions_A": [[5.74, 6.18, 6.81], [2.87, 5.49, 7.38], [5.72, 1.03, 7.62], [5.74, 7.28, 8.11], [1.46, 3.85, 8.91], [4.29, 3.85, 8.92], [2.88, 1.53, 9.14], [4.3, 7.01, 9.07], [1.45, 7.02, 9.05], [0.0, 3.64, 9.79], [0.0, 2.11, 10.55], [2.88, 5.39, 10.9], [5.75, 4.82, 11.04], [2.87, 0.28, 11.47], [0.0, 7.56, 11.63], [2.88, 3.01, 11.97], [2.88, 1.48, 12.69], [4.27, 5.93, 13.39], [1.48, 5.93, 13.39], [0.0, 3.61, 13.53], [1.48, 1.3, 13.67], [4.27, 1.3, 13.67], [2.88, 5.74, 14.37], [2.88, 4.2, 15.09], [5.75, 7.49, 15.38], [2.88, 6.95, 15.58], [0.0, 2.38, 15.99], [2.88, 1.84, 16.19], [0.0, 5.14, 16.48], [0.0, 3.59, 17.2], [1.4, 0.2, 17.9], [4.35, 0.2, 17.9], [2.88, 5.72, 18.04], [4.35, 3.41, 18.18], [1.4, 3.41, 18.18], [0.0, 0.02, 18.88], [5.75, 6.31, 19.57], [2.88, 1.77, 19.91], [5.75, 1.21, 20.11], [2.86, 4.5, 20.53], [0.01, 3.96, 20.68], [2.87, 7.21, 20.98], [2.87, 5.7, 21.76], [4.3, 2.35, 22.42], [1.45, 2.32, 22.5], [5.73, 7.81, 22.5], [1.41, 5.5, 22.65], [4.33, 5.49, 22.63], [2.91, 2.04, 23.39], [2.97, 0.44, 23.82], [5.72, 3.96, 24.27], [2.98, 3.12, 24.76], [-0.01, 6.37, 48.44], [2.87, 0.67, 48.45], [1.77, 4.79, 49.2], [4.64, 2.26, 49.21], [3.31, 6.18, 47.9], [0.44, 0.87, 47.9], [5.66, 3.91, 47.64], [2.77, 3.11, 47.64], [2.39, 6.53, 45.65], [5.27, 0.52, 45.64], [0.51, 4.69, 45.38], [3.39, 2.36, 45.38], [4.67, 6.26, 44.36], [1.8, 0.79, 44.35], [2.81, 4.43, 44.1], [5.68, 2.62, 44.09], [5.69, 6.54, 42.12], [2.81, 0.51, 42.11], [1.8, 4.71, 41.86], [4.67, 2.34, 41.85], [3.36, 6.25, 40.8], [0.49, 0.79, 40.8], [5.23, 4.43, 40.54], [2.36, 2.62, 40.54], [2.35, 6.54, 38.56], [5.23, 0.51, 38.56], [0.49, 4.71, 38.3], [3.36, 2.34, 38.3], [4.67, 6.26, 37.25], [1.8, 0.79, 37.25], [2.81, 4.43, 36.99], [5.68, 2.62, 36.99], [5.69, 6.54, 35.01], [2.81, 0.51, 35.01], [1.8, 4.71, 34.75], [4.67, 2.34, 34.75], [3.36, 6.25, 33.7], [0.49, 0.79, 33.69], [5.23, 4.43, 33.43], [2.36, 2.62, 33.44], [2.35, 6.54, 31.46], [5.23, 0.51, 31.45], [0.49, 4.71, 31.19], [3.36, 2.34, 31.2], [4.65, 6.25, 30.14], [1.8, 0.77, 30.15], [2.77, 4.41, 29.88], [5.69, 2.59, 29.94], [5.08, 7.35, 27.86], [2.48, 0.36, 27.8], [1.82, 4.77, 27.66], [4.7, 2.33, 27.7], [3.31, 6.24, 26.37], [0.54, 1.02, 26.3], [5.09, 4.84, 27.56], [2.48, 2.69, 26.58]], "largest_force_eV_per_A": 0.061}, "notes_on_the_results": {"warnings": ["The joined cell has rearranged, moving an atom of Zn in ZnAs by 1.3 Å, and another search could end elsewhere.", "The comparison with measurements had no search of the whole zone, and took every spin–orbit shift from r²SCAN, so it doesn't test how the edges of ZnAs are found here."]}, "run_times": ["structure search with the learned potential PET-MAD and D3 (108 atoms): 275 s on 16 vCPUs (AMD EPYC).", "r²SCAN+rVV10 potentials and edges of a bulk crystal in our DFT code, 2 runs (13 to 16 atoms): 6 to 7 s each on 16 vCPUs (AMD EPYC).", "HSE06 band edges of a bulk crystal in our DFT code, 2 runs (13 to 16 atoms): 13 to 21 s each on 16 vCPUs (AMD EPYC).", "r²SCAN+rVV10 relaxation of a slab in our DFT code, 3 runs (52 to 108 atoms): 52 to 370 s each on 16 vCPUs (AMD EPYC).", "r²SCAN+rVV10 single point of a slab in our DFT code, 3 runs (52 to 108 atoms): 24 to 332 s each on 16 vCPUs (AMD EPYC).", "HSE06 band edges of Ba₃V₂O₈, at listed points and over the zone, in our DFT code (13 atoms): 22 s on 16 vCPUs (AMD EPYC).", "HSE06 band edges of ZnAs, at listed points and over the zone, in our DFT code (16 atoms): 15 s on 16 vCPUs (AMD EPYC)."]}